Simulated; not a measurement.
{"reaction": "Ir(Me-amd)(CO)2 + SiH2Cl2 → IrCl(CO)2 + SiH2ClN(C(CH3)(NCH3))(CH3)", "what": "Exchange of ligands in the gas: Me-amd on Ir changes places with Cl on the Si of SiH2Cl2.", "abbreviations": {"Me-amd": "N,N'-dimethylacetamidinate, C4H9N2"}, "about": "One reaction of two uncharged molecules in the gas. The first is a precursor for atomic layer or chemical vapour deposition, a fragment of one or the product of its earlier exchanges, and the other a co-reactant, etchant, by-product or radical that it may meet. Such reactions run where doses overlap, and are only analogues of those on a surface. The reaction was listed by rule, so the same pair may react faster in another way, and its molecules may never have been made. Each is taken as a monomer, though some, such as BH3 and many of Al's, dimerise. Formulas show which atoms are joined, and no multiple bonds.", "method": {"program": "PySCF 2.15.1, in Gaussian basis sets with density fitting. Elements beyond Kr have scalar-relativistic core potentials, and lighter ones no relativity.", "search": "The learned potential OrbMol-v2 searched each molecule's shapes, conformers and spins. It sought the path from random guesses with the bonds half made, and by drawing the free molecules together, and followed each saddle down on both sides. Isomers of one complex are taken to interconvert freely.", "structures": "The lowest few forms of each molecule and the lowest path's saddles were relaxed in ωB97X-D3(BJ), in def2-TZVP with def2-SVP on C and H. So were that path's intermediates, and the reactants' complex and the deepest one where the potential binds them by over 34 kJ/mol, in one whole spin. That functional also gave the harmonic vibrations (by finite differences), the dipoles, the Mayer bond orders and the Hirshfeld charges, whose free atoms are spherical, spin-restricted Hartree–Fock ones.", "energies": "Single points on those structures in def2-TZVPD, with no counterpoise correction. ωB97M-V is the main method, and each molecule has the spin that is lowest in it. Open shells are unrestricted, and so is a singlet saddle, pair's complex or molecule with a partly filled d shell, where ωB97X-D3(BJ) finds that lower. Those states were tested for stability only in that functional, from which the others start. The d⁰ molecules of Cr, Ru and Os were tested too, unless a doubt says otherwise, but are taken as open shells only where all four functionals prefer that by 8 kJ/mol or more, since exact exchange favours it. Other singlet molecules are restricted and untested. r²SCAN has no exact exchange, and usually puts barriers too low. Spin–orbit coupling is left out, but for the levels of free O, OH and halogen atoms, which are from separate first-order PBE0 runs in our DFT code.", "thermal_terms": "Ideal gases at 1 bar, of rigid rotors with unscaled harmonic vibrations, each in one conformer. The entropy of modes under about 100 cm⁻¹ is damped by Grimme's formula. All the methods share these terms.", "rates": "Transition-state theory from the free reactants over each saddle, with Eckart's tunnelling. That is in series with their meeting, as hard spheres 5 Å across, and with the products' parting, by detailed balance with such a meeting (or for a single product, with its falling apart at kT/h). They're forward rates, in the limit of high pressure, with any complex in a steady state. An error of 10 kJ/mol changes one eightfold at 300 °C. The shared entropies' error can be tenfold too, and isn't in the spread."}, "known_errors": ["Against measurements on small molecules, ωB97M-V missed three of our five marks. Its reaction enthalpies are off by 7 kJ/mol on average (8%) in 27 cases with no transition metal, which passed, and by 20 (24%) in 14 with one, which missed. Its 16 rates of abstraction are off threefold on average, which passed. Its 12 other rates are off twentyfold, and their changes between like cases by 106%, which missed. The worst are its only two of transition metals: Ti(NMe2)4 with NH3 is ten million times too slow, for no known reason, and Fe(CO)4 with H2, which changes spin, 20,000 times too fast. Its 20 activation energies are off by 7 kJ/mol (42%), which missed. In that order CCSD(T), which lacks that Ti case, is off by 6%, 16%, elevenfold, eightfold and 21%. Four more cases have no calculated rate. Nearly all the rates are of silanes and germanes, and none is of Mo, W, Ru, Rh or Ir, nor of an exchange between centres, a silylation, an addition to an oxo or a transfer of O.", "In 47 random cases with a rate, most of them small, a separate search from other random starts gave one over ten times higher in 1 (2%), by 300,000 times, and over ten times lower in 2.", "DFT refines only the potential's lowest saddle for a stage, unless that fails. "], "molecules": {"Ir(Me-amd)(CO)2": {"spin": "singlet", "reacting_bonds": ["Ir–N 2.08 Å, order 0.51; summed over that group's 2 donor atoms, 1.02"], "charges_e": ["Ir +0.06"], "dipole_D": 4.9, "symmetry_number": 1}, "SiH2Cl2": {"spin": "singlet", "reacting_bonds": ["Si–Cl 2.04 Å, order 1.18"], "charges_e": ["Si +0.35"], "dipole_D": 1.23, "symmetry_number": 2}, "IrCl(CO)2": {"spin": "singlet", "reacting_bonds": ["Ir–Cl 2.23 Å, order 0.98"], "charges_e": ["Ir +0.11"], "dipole_D": 1.59, "symmetry_number": 2}, "SiH2ClN(C(CH3)(NCH3))(CH3)": {"spin": "singlet", "reacting_bonds": ["Si–N 1.79 Å, order 0.88; summed over that group's 2 donor atoms, 1.37"], "charges_e": ["Si +0.33"], "dipole_D": 6.37, "symmetry_number": 1}}, "reaction_enthalpy_at_298_K_kJ_mol": {"ωB97M-V": 81.9, "PW6B95-D3(BJ)": 74.1, "PBE0-D3(BJ)": 76.7, "r²SCAN-D4": 78.0, "range": "7.8 kJ/mol, 10% of their mean size", "signs": "agree"}, "of_which_zero_point_kJ_mol": 1.0, "reaction_entropy_at_298_K_J_mol_K": 12.9, "ωB97M-V_reaction_free_energy_at_1_bar_kJ_mol": {"100 °C": 76.8, "200 °C": 74.9, "300 °C": 73.0, "400 °C": 71.0}, "paths": [{"whole_spin": "singlet", "tries": 176, "path": "The lowest found. A lower one may exist.", "stages": [{"saddle_between": "the reactants' complex and the products' complex, by descents on the potential, whose saddle is like this one", "imaginary_mode_cm-1": "69i", "enthalpy_over_the_free_reactants_at_298_K_kJ_mol": {"ωB97M-V": 34.5, "PW6B95-D3(BJ)": 41.7, "PBE0-D3(BJ)": 39.4, "r²SCAN-D4": 46.8, "range": "12.3 kJ/mol, 30% of their mean size", "signs": "agree"}, "of_which_zero_point_kJ_mol": 10.2, "entropy_at_298_K_J_mol_K": -207.8, "parting": ["Ir–N 2.09 Å, order 0.48; summed over that group's 2 donor atoms, 0.87", "Si–Cl 2.19 Å, order 0.94"], "forming": ["Ir–Cl 3.23 Å, order 0.11", "Si–N 1.89 Å, order 0.69"], "charge_on_the_first_reactants_atoms_e": 0.43, "structure_Å": "Ir 0.00 0.00 0.00; C -1.62 -1.55 2.39; H -1.54 -1.72 3.47; H -1.59 -2.51 1.86; H -2.58 -1.06 2.17; N -0.55 -0.71 1.88; C 0.45 -0.25 2.54; C 0.86 -0.50 3.95; H 1.76 -1.13 3.96; H 0.08 -1.00 4.53; H 1.12 0.46 4.41; N 1.21 0.61 1.68; C 2.66 0.33 1.63; H 3.11 1.00 0.89; H 3.14 0.53 2.60; H 2.83 -0.71 1.33; C -1.17 -0.85 -1.15; O -1.90 -1.41 -1.83; C 0.84 0.82 -1.45; O 1.38 1.34 -2.32; Cl 2.11 2.92 3.72; Si 0.81 2.42 2.03; H -0.28 2.15 3.01; H 1.83 2.95 1.10; Cl -0.74 3.08 0.64"}], "lowest_complexes_found": [{"what": "the products' complex", "enthalpy_over_the_free_reactants_at_298_K_kJ_mol": {"ωB97M-V": -78.3, "PW6B95-D3(BJ)": -73.1, "PBE0-D3(BJ)": -74.4, "r²SCAN-D4": -73.3, "range": "5.2 kJ/mol, 7% of their mean size", "signs": "agree"}, "entropy_at_298_K_J_mol_K": -189.3, "parting": ["Ir–N 2.10 Å, order 0.45", "Si–Cl 3.86 Å, order 0.02"], "forming": ["Ir–Cl 2.35 Å, order 0.72", "Si–N 1.76 Å, order 0.96; summed over that group's 2 donor atoms, 0.99"], "other_bonds_between_the_two": ["Ir–Si 2.97 Å, order 0.26"], "charge_on_the_first_reactants_atoms_e": 0.27}, {"what": "the reactants' complex", "enthalpy_over_the_free_reactants_at_298_K_kJ_mol": {"ωB97M-V": -26.8, "PW6B95-D3(BJ)": -26.4, "PBE0-D3(BJ)": -24.5, "r²SCAN-D4": -21.6, "range": "5.2 kJ/mol, 21% of their mean size", "signs": "agree"}, "entropy_at_298_K_J_mol_K": -168.7, "parting": ["Ir–N 2.08 Å, order 0.51; summed over that group's 2 donor atoms, 0.99", "Si–Cl 2.06 Å, order 1.11"], "forming": ["Ir–Cl 4.93 Å, order 0.00", "Si–N 2.90 Å, order 0.07"], "charge_on_the_first_reactants_atoms_e": 0.08}]}], "rates": {"°C": [100, 200, 300, 400], "log10_rate_constant_cm3_per_molecule_and_s": {"ωB97M-V": [-22.1, -20.9, -20.1, -19.5], "PW6B95-D3(BJ)": [-23.1, -21.7, -20.8, -20.1], "PBE0-D3(BJ)": [-22.8, -21.5, -20.6, -19.9], "r²SCAN-D4": [-23.8, -22.3, -21.2, -20.5], "range": [1.7, 1.4, 1.1, 1.0]}, "ωB97M-V_log10_chance_per_collision": [-12.5, -11.4, -10.6, -10.0], "ωB97M-V_limited_at_300_°C_by": "a saddle", "ωB97M-V_tunnelling_factor_at_the_highest_saddle": [1.0, 1.0, 1.0, 1.0]}, "run_times": ["search over shapes, conformers and spins, with the learned potential OrbMol-v2, 4 runs (5 to 20 atoms): 13 to 117 s each on 4 vCPUs (AMD EPYC, Intel Xeon).", "ωB97X-D3(BJ) relaxations and vibrations, and single points in four functionals, in PySCF, 2 runs (6 to 20 atoms): 1,633 to 1,696 s each on 16 vCPUs (AMD EPYC).", "ωB97X-D3(BJ) relaxations and vibrations, and single points in four functionals, in PySCF (5 atoms): 66 s on 4 vCPUs (AMD EPYC).", "ωB97X-D3(BJ) relaxations and vibrations, and single points in four functionals, in PySCF (19 atoms): 1,093 s on 8 vCPUs (AMD EPYC).", "search for a reaction's path, with the learned potential OrbMol-v2, 2 runs (25 atoms): 1,248 to 1,437 s each on 16 vCPUs (AMD EPYC).", "ωB97X-D3(BJ) saddle search and vibrations, and single points in four functionals, in PySCF (25 atoms): 7,353 s on 16 vCPUs (AMD EPYC).", "ωB97X-D3(BJ) relaxation of a complex, its vibrations, and single points in four functionals, in PySCF, 2 runs (25 atoms): 5,977 to 9,023 s each on 16 vCPUs (AMD EPYC, Intel Xeon)."]}